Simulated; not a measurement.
{"series": "Adsorption of the hydrides of group 15 on Si(100)-(2×1), with one NH₂ and one H on each dimer, and every NH₂ on the same side of the row", "what_changes": "the element", "about": "These values are gathered from the members' own records, and the series may have further members that aren't given here. A pair of members is compared in the methods that have both. The methods disagree on it if two put it in opposite orders, each by more than any stated margin, and it's otherwise too close to tell if one is within that margin. Signs are counted likewise. A percentage is null where the mean size is within the margin. Agreement between methods doesn't show that they're right.", "quantities": [{"quantity": "adsorption energy, in eV", "methods_and_checks": ["Plane-wave PAW DFT, with one adsorbate in a periodic slab's cell. A learned potential proposed the poses, r²SCAN+rVV10 relaxed the best, and the other functionals took its lowest structure, which they relaxed again on metals and left as it was elsewhere, so another form may be lower in them. Each value is for the lowest structure found in which the adsorbate stays whole, counted from the clean slab and the free adsorbate, and is negative for binding. A member that reacted in every start, or in effect in its lowest structure, is missing. Reactions weren't searched for and no barrier was calculated, so a member with no remark on a lower product may be only metastable too. Members can also differ in their cell, as each one's coverage shows, and unlike surfaces in their slab's thickness and in how fully they're ended."], "members": [{"member": "NH3", "note": "0.8 per nm²; hydrogen-bonded; its class is unchecked against measurements", "r²SCAN+rVV10": -0.41, "rev-vdW-DF2": -0.4, "RPBE-D3": -0.39, "HSE06-D3": -0.43, "ωB97M-V": -0.38}, {"member": "PH3", "note": "0.8 per nm²; no bond to the surface; its class is unchecked against measurements", "r²SCAN+rVV10": -0.21, "rev-vdW-DF2": -0.21, "RPBE-D3": -0.2, "HSE06-D3": -0.28, "ωB97M-V": -0.24}, {"member": "AsH3", "note": "0.8 per nm²; no bond to the surface; its class is unchecked against measurements", "r²SCAN+rVV10": -0.2, "rev-vdW-DF2": -0.18, "RPBE-D3": -0.2, "HSE06-D3": -0.28, "ωB97M-V": -0.23}], "agreement": {"margin": 0.05, "all methods": {"on_each_member's_sign": {"agree": 3, "disagree": 0}, "on_each_pair's_order": {"agree": 2, "disagree": 0, "too_close_to_tell": 1}}, "rev-vdW-DF2 against r²SCAN+rVV10": {"on_each_member's_sign": {"agree": 3, "disagree": 0}, "on_each_pair's_order": {"agree": 2, "disagree": 0, "too_close_to_tell": 1}, "mean_difference": 0.01, "mean_absolute_difference_as_percent_of_the_mean_size": 3.7, "mean_absolute_difference_in_changes_between_members_as_percent_of_their_mean_size": 9.5}, "RPBE-D3 against r²SCAN+rVV10": {"on_each_member's_sign": {"agree": 3, "disagree": 0}, "on_each_pair's_order": {"agree": 2, "disagree": 0, "too_close_to_tell": 1}, "mean_difference": 0.01, "mean_absolute_difference_as_percent_of_the_mean_size": 3.7, "mean_absolute_difference_in_changes_between_members_as_percent_of_their_mean_size": 9.5}, "HSE06-D3 against r²SCAN+rVV10": {"on_each_member's_sign": {"agree": 3, "disagree": 0}, "on_each_pair's_order": {"agree": 2, "disagree": 0, "too_close_to_tell": 1}, "mean_difference": -0.0567, "mean_absolute_difference_as_percent_of_the_mean_size": 20.7, "mean_absolute_difference_in_changes_between_members_as_percent_of_their_mean_size": 28.6}, "ωB97M-V against r²SCAN+rVV10": {"on_each_member's_sign": {"agree": 3, "disagree": 0}, "on_each_pair's_order": {"agree": 2, "disagree": 0, "too_close_to_tell": 1}, "mean_difference": -0.01, "mean_absolute_difference_as_percent_of_the_mean_size": 11.0, "mean_absolute_difference_in_changes_between_members_as_percent_of_their_mean_size": 28.6}}}]}